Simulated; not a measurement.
{"material": "P4/mmm BaNb₇O₉(001) on Amm2 BaTiO₃(100)", "family": "metals on semiconductors and insulators", "design": {"substrate": "BaTiO3 Amm2", "film": "BaNb7O9", "fit": 1}, "method": "One abrupt interface between two stoichiometric slabs in vacuum, at 0 K, with the film strained to the substrate. Indices are on the axes of each space group's standard setting. Each crystal was relaxed beforehand in r²SCAN+rVV10 in VASP. The learned potential PET-MAD ranked its faces and endings, and with D3 chose the arrangement, and but for magnetic metals and some other magnets set the film's thinning and inner displacements and each slab's far face, which DFT holds as they are. r²SCAN+rVV10 in our DFT code (PAW, 480 eV, dipole correction) relaxed up to 6 Å on each side of the interface, and the same atoms of each slab alone, for up to three pairs of endings. The values are those of the pair with the highest work of separation less the cost of its two cuts, which is the potential's less what the bare slabs gain in DFT. Band edges are those of the unstrained bulk crystals in HSE06, plus any spin–orbit shift from r²SCAN in VASP, lined up by the atoms' potentials in each slab's middle, and followed to the interface along any field there.", "check_against_measurements": {"summary": "The barriers were compared with published measurements on 249 pairs, whatever face was measured and with a pair's two barriers related by its measured gap, and were 0.45 eV off for electrons and 0.53 for holes (root mean square), with the largest misses on wide gaps. Their differences between two substrates under one metal beat predicting none, though for electrons only narrowly without the gaps of over 5 eV, but those between two metals on one substrate didn't: they were 0.44 eV off against 0.38, though 70% of those measured at 0.2 eV or more had the right sign. The works were compared with those of 62 pairs, mostly from liquid drops on ceramics or glass and then raised by 28% (the median by which the solid metals' calculated surface energies exceed their liquids' measured surface tensions), and were 0.76 J/m² too high on average, most of all on nitrides, SiC and diamond, and their differences were worse than predicting none (1.04 against 0.54 J/m²). The dipole is unchecked. Where two metals' barriers were calculated to differ by 0.65 eV or more, the measured difference was typically a third of that, so a ranking of metals is the calculation's, and may not hold in real contacts. The 25 electron barriers that were calculated at 0.6 eV or less, with 1.5 eV or more for holes, were 0.5 eV too low on average. About a fifth of the library was added after this comparison: most of its magnets, ordered alloys and semimetals, every crystal of over 24 atoms, and those with Pr, Nd or a noble gas. Eleven electron barriers with those metals, seven of them Cr's, were then 0.77 eV off, or 0.43 without Cr on BN, which was 2.2 eV too low. Three more were stopped unfinished.", "properties": {"electron barrier": {"bar": "missed, with an error in a change of substrate of 0.63 eV, against a bar of 0.40 and 1.31 for predicting no change", "least_change_taken_as_resolved": "0.65 eV"}, "hole barrier": {"bar": "missed, with an error in a change of substrate of 0.80 eV, against a bar of 0.40 and 1.71 for predicting no change", "least_change_taken_as_resolved": "0.8 eV"}}, "failed": {"a barrier's change between two metals on one substrate": "an error of 0.44 eV, against a bar of 0.40 and 0.38 for predicting no change", "work of separation": "an error in a change of 1.04 J/m², against a bar of 0.45 and 0.54 for predicting no change"}}, "known_limit": "Against measurements of liquid metals on crystals with a gap, this method's works of separation did worse than predicting no change. They are those of ideal, clean faces, and can be many times the measured ones, above all on diamond, SiC and nitrides.", "warnings": ["Nothing tests how far the two crystals would react in time, or whether this interface could be grown. Other faces, endings or oxygen contents can give very different values."], "caution": "Some of these results are doubtful; see the notes after them.", "substrate": {"formula": "BaTiO3", "space_group": "Amm2", "lattice_lengths_A": [3.972, 5.668, 5.683], "face": "(100)", "cells_in_the_ending": 1, "outer_planes_before_relaxing": "TiO₂, BaO at 2.0 Å", "on_the_relaxed_bare_face": "each element's outermost atom lies at a depth of 0.0 Å for O, 0.1 Å for Ti and 1.9 Å for Ba", "hse06_gap_eV": 3.52, "r2scan_rvv10_gap_without_spin_orbit_coupling_eV": 2.44, "spin_orbit_coupling_included": true, "bare_ionisation_energy_eV": 7.5, "bare_electron_affinity_eV": 3.99}, "film": {"formula": "BaNb7O9", "space_group": "P4/mmm", "lattice_lengths_A": [4.191, 4.191, 12.408], "face": "(001)", "cells_in_the_ending": 1, "outer_planes_before_relaxing": "BaO, NbO₂ at 2.0 Å", "on_the_relaxed_bare_face": "each element's outermost atom lies at a depth of 0.0 Å for O, 0.0 Å for Ba and 2.1 Å for Nb", "note": "The lattice lengths are the unstrained crystal's, and the bare levels the strained film's.", "bare_work_function_eV": 1.54}, "fit": "1 cell of BaNb₇O₉(001) on 1 of BaTiO₃(100), with [010] along [011], in 16.1 Å² and 42 atoms; the film is strained by −4.1% and −4.4% in the plane and +2.7% along its normal", "values": {"electron_barrier_eV": 0.39, "hole_barrier_eV": 3.13, "work_of_separation_J_per_m2": 3.0, "shortest_distance_across_A": 1.97, "interface_dipole_eV": -2.84}, "standard_errors": {"electron_barrier_eV": 0.2, "hole_barrier_eV": 0.2, "interface_dipole_eV": 0.2}, "definitions": {"electron_barrier_eV": "The substrate's conduction edge less the Fermi level.", "hole_barrier_eV": "The Fermi level less the substrate's valence edge.", "work_of_separation_J_per_m2": "The energy to part the interface into two relaxed slabs, with the film still strained.", "shortest_distance_across_A": "The shortest distance between an atom of the substrate and one of the film.", "interface_dipole_eV": "How far joining raises the film's levels against the substrate's, from where a common vacuum level puts them.", "standard_errors": "Rough allowances for tied endings, a field in a slab, charge in r²SCAN's bands or a semimetal's gap on the k-mesh. They aren't statistical, and leave out the method's own error."}, "search": ["the learned potential PET-MAD, with D3's dispersion, relaxed 32 placings of 4 pairs of endings, and has a work of separation of 3.03 J/m² for this one", "BaTiO₃ ends, before relaxing and in one cell of its face, in TiO₂, BaO at 2.0 Å", "BaNb₇O₉ ends, before relaxing and in one cell of its face, in BaO, NbO₂ at 2.0 Å"], "other_endings": ["in the same DFT with BaTiO₃ ending in BaO, TiO₂ at 2.0 Å and BaNb₇O₉ ending in NbO₂, Nb₂O at 2.1 Å, which ranks 0.65 J/m² behind: electron barrier 0.34 eV, hole barrier 3.18 eV, dipole +1.98 eV and work of separation 2.33 J/m², with a bare ionisation energy of 3.91 eV for BaTiO₃, a bare work function of 2.72 eV for BaNb₇O₉ and Nb–O nearest across (its joined cell's furthest atom, of O, moved 0.07 Å; less sure, for charge in r²SCAN's own bands)", "in the same DFT with BaNb₇O₉ ending in NbO₂, Nb₂O at 2.1 Å, which ranks 0.86 J/m² behind: electron barrier 0.25 eV, hole barrier 3.26 eV, dipole −1.52 eV and work of separation 2.12 J/m², with a bare work function of 2.72 eV for BaNb₇O₉ and Nb–O nearest across (its joined cell's furthest atom, of Ti, moved 0.11 Å; less sure, for charge in r²SCAN's own bands)"], "bonding": "shortest distance across 1.97 Å (O–Ti, the film's atom first); contacts within 1.17 times their covalent radii and 0.7 Å of both atoms' shortest: O–Ti 6.2 per nm² at 1.97 Å, Ba–O 24.8 per nm² at 2.77–2.80 Å", "structure": {"cell_A": [[4.013, 0.0, 0.0], [0.011, 4.013, 0.0], [0.0, 0.0, 44.8]], "symbols": "Ba O Ti O O Ba O Ti O O Ba O Ti O O Ba O Ti O O Ba O Ti O O O O Nb Nb Nb O Nb O O O Nb Nb Nb O O Ba O", "substrate_atoms": 25, "positions_from_the_learned_potential_A": [[0.02, 4.01, 7.21], [2.07, 2.06, 7.16], [1.98, 1.97, 9.05], [2.05, 0.07, 9.07], [0.07, 2.05, 9.07], [0.01, 0.0, 11.1], [2.07, 2.06, 11.09], [1.97, 1.97, 13.06], [2.06, 0.08, 13.06], [0.09, 2.06, 13.06], [0.01, 0.01, 15.05], [2.07, 2.06, 15.05], [1.97, 1.97, 17.04], [2.06, 0.08, 17.04], [0.09, 2.06, 17.04], [0.01, 0.01, 19.02], [2.07, 2.06, 19.02], [1.96, 1.96, 20.98], [2.06, 0.09, 21.01], [0.1, 2.06, 21.01], [0.01, 0.01, 22.98], [2.07, 2.07, 23.01], [1.98, 1.98, 24.96], [2.06, 0.09, 25.0], [0.1, 2.06, 24.99], [2.05, 0.04, 37.64], [0.05, 2.05, 37.64], [2.06, 2.05, 37.51], [2.05, 0.03, 35.56], [0.05, 2.05, 35.56], [0.04, 0.04, 35.32], [2.06, 2.05, 33.29], [2.05, 0.04, 33.33], [0.05, 2.05, 33.33], [0.04, 0.04, 31.26], [2.05, 0.03, 31.16], [0.05, 2.04, 31.16], [2.06, 2.05, 29.08], [2.04, 0.04, 29.04], [0.05, 2.04, 29.04], [0.03, 0.03, 26.9], [2.07, 2.06, 26.96]], "relaxed_positions_A": [[0.02, 4.01, 7.21], [2.07, 2.06, 7.16], [1.98, 1.97, 9.05], [2.05, 0.07, 9.07], [0.07, 2.05, 9.07], [0.01, 0.0, 11.1], [2.07, 2.06, 11.09], [1.97, 1.97, 13.06], [2.06, 0.08, 13.06], [0.09, 2.06, 13.06], [0.01, 0.01, 15.05], [2.07, 2.06, 15.05], [1.97, 1.97, 17.04], [2.06, 0.08, 17.04], [0.09, 2.06, 17.04], [0.01, 0.01, 19.02], [2.07, 2.06, 19.02], [1.97, 1.96, 21.0], [2.06, 0.09, 21.01], [0.09, 2.06, 21.01], [0.01, 0.01, 22.98], [2.07, 2.06, 22.99], [1.99, 1.99, 24.98], [2.06, 0.08, 24.99], [0.08, 2.06, 24.99], [2.04, 0.04, 37.65], [0.04, 2.05, 37.64], [2.05, 2.05, 37.52], [2.05, 0.03, 35.57], [0.05, 2.05, 35.57], [0.04, 0.04, 35.33], [2.05, 2.05, 33.3], [2.04, 0.04, 33.34], [0.04, 2.05, 33.34], [0.04, 0.04, 31.26], [2.05, 0.04, 31.15], [0.05, 2.04, 31.15], [2.05, 2.05, 29.1], [2.04, 0.04, 29.05], [0.04, 2.04, 29.05], [0.03, 0.03, 26.92], [2.06, 2.05, 26.95]], "largest_force_eV_per_A": 0.037}, "notes_on_the_results": {"warnings": ["The Fermi level has reached r²SCAN's own conduction band, whose carriers hold it back, so the barriers are less sure. The edges are read just behind the relaxed atoms."]}, "run_times": ["structure search with the learned potential PET-MAD and D3 (42 atoms): 161 s on 16 vCPUs (AMD EPYC).", "r²SCAN+rVV10 potentials and edges of a bulk crystal in our DFT code (5 atoms): 17 s on 16 vCPUs (Intel Xeon).", "HSE06 band edges of a bulk crystal in our DFT code (5 atoms): 19 s on 16 vCPUs (Intel Xeon).", "r²SCAN+rVV10 relaxation of a slab in our DFT code, 3 runs (25 to 42 atoms): 19 to 75 s each on 16 vCPUs (AMD EPYC, Intel Xeon).", "r²SCAN+rVV10 single point of a slab in our DFT code, 3 runs (25 to 42 atoms): 16 to 69 s each on 16 vCPUs (AMD EPYC, Intel Xeon).", "r²SCAN+rVV10 relaxation of a slab in our DFT code, 4 runs (17 to 42 atoms): 44 to 418 s each on 16 vCPUs (AMD EPYC, Intel Xeon).", "r²SCAN+rVV10 single point of a slab in our DFT code, 4 runs (17 to 42 atoms): 39 to 360 s each on 16 vCPUs (AMD EPYC, Intel Xeon)."]}